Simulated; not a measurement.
{"series": "Ordered monolayers: O–H* + R–Si(OH)₃ → O–Si(OH)₂R* + H₂O; hydroxylated wurtzite ZnO(0001), with 5.6 bridging OH per nm²; 3.70 molecules per nm²", "what_changes": "the tail", "about": "These values are gathered from the members' own records, and the series may have further members that aren't given here. A pair of members is compared in the methods that have both. The methods disagree on it if two put it in opposite orders, each by more than any stated margin, and it's otherwise too close to tell if one is within that margin. Signs are counted likewise. A percentage is null where the mean size is within the margin. Agreement between methods doesn't show that they're right.", "quantities": [{"quantity": "the energy of the equation, per molecule, in eV", "methods_and_checks": ["Plane-wave PAW DFT in VASP 6.6.1, at 0 K with no vibrations. rev-vdW-DF2 relaxed the structures, and r²SCAN+rVV10, optB88-vdW and BEEF-vdW are single points on those. These calculations missed our marks against measured monolayers, as their changes of work function are off by 69 to 87%, mostly too negative, and their energies are unchecked. A second, harder search of 55 random layers found a packing over 0.1 eV lower for 3 of them, by up to 0.3 eV (16%). It moved their changes of work function, which depend strongly on the packing, by about 0.14 eV (12%) on average, and by up to 1.6 eV."], "members": [{"member": "R = butyl", "note": "Protons moved as it relaxed. In each cell the molecules have given 2 to the face, where by the equation they give none. The values are of the relaxed structure. Protons have made water of 1 of the face's own O in each cell, which stays in the layer. One of the face's O has moved by 4.4 Å under the layer, and the values include that change of the face.", "rev-vdW-DF2": -1.79, "r²SCAN+rVV10": -1.88, "optB88-vdW": -2.0, "BEEF-vdW": -1.34}, {"member": "R = phenyl", "note": "Protons moved as it relaxed. In each cell the molecules have given 1 to the face, where by the equation they give none. The values are of the relaxed structure. Protons have made water of 1 of the face's own O in each cell, which stays in the layer. One of the face's O has moved by 2.3 Å under the layer, and the values include that change of the face.", "rev-vdW-DF2": -1.84, "r²SCAN+rVV10": -1.95, "optB88-vdW": -2.04, "BEEF-vdW": -1.44}, {"member": "R = octyl", "note": "Protons moved as it relaxed. In each cell the molecules have given 2 to the face, where by the equation they give none. The values are of the relaxed structure. Protons have made water of 1 of the face's own O in each cell, which stays in the layer. One of the face's O has moved by 4.7 Å under the layer, and the values include that change of the face.", "rev-vdW-DF2": -2.08, "r²SCAN+rVV10": -2.17, "optB88-vdW": -2.42, "BEEF-vdW": -1.71}, {"member": "R = 1H,1H,2H,2H-perfluorodecyl", "note": "Protons moved as it relaxed. In each cell the molecules have given 1 to the face, where by the equation they give none. The values are of the relaxed structure. Protons have made water of 1 of the face's own O in each cell, which stays in the layer. One of the face's O has moved by 2.0 Å under the layer, and the values include that change of the face.", "rev-vdW-DF2": -1.97, "r²SCAN+rVV10": -2.26, "optB88-vdW": -2.54, "BEEF-vdW": -1.84}, {"member": "R = dodecyl", "note": "Protons moved as it relaxed. In each cell the molecules have given 1 to the face, where by the equation they give none. The values are of the relaxed structure. Protons have made water of 1 of the face's own O in each cell, which stays in the layer. One of the face's O has moved by 2.5 Å under the layer, and the values include that change of the face.", "rev-vdW-DF2": -2.44, "r²SCAN+rVV10": -2.53, "optB88-vdW": -2.91, "BEEF-vdW": -1.88}, {"member": "R = octadecyl", "note": "Protons moved as it relaxed. In each cell the molecules have given 1 to the face, where by the equation they give none. The values are of the relaxed structure. Protons have made water of 1 of the face's own O in each cell, which stays in the layer. One of the face's O has moved by 2.1 Å under the layer, and the values include that change of the face.", "rev-vdW-DF2": -2.94, "r²SCAN+rVV10": -3.04, "optB88-vdW": -3.65, "BEEF-vdW": -2.26}], "agreement": {"margin": 0.1, "all methods": {"on_each_member's_sign": {"agree": 6, "disagree": 0}, "on_each_pair's_order": {"agree": 12, "disagree": 1, "too_close_to_tell": 2}}, "r²SCAN+rVV10 against rev-vdW-DF2": {"on_each_member's_sign": {"agree": 6, "disagree": 0}, "on_each_pair's_order": {"agree": 13, "disagree": 0, "too_close_to_tell": 2}, "mean_difference": -0.128, "mean_absolute_difference_as_percent_of_the_mean_size": 5.9, "mean_absolute_difference_in_changes_between_members_as_percent_of_their_mean_size": 14.0}, "optB88-vdW against rev-vdW-DF2": {"on_each_member's_sign": {"agree": 6, "disagree": 0}, "on_each_pair's_order": {"agree": 13, "disagree": 1, "too_close_to_tell": 1}, "mean_difference": -0.417, "mean_absolute_difference_as_percent_of_the_mean_size": 19.1, "mean_absolute_difference_in_changes_between_members_as_percent_of_their_mean_size": 49.1}, "BEEF-vdW against rev-vdW-DF2": {"on_each_member's_sign": {"agree": 6, "disagree": 0}, "on_each_pair's_order": {"agree": 12, "disagree": 1, "too_close_to_tell": 2}, "mean_difference": 0.432, "mean_absolute_difference_as_percent_of_the_mean_size": 19.8, "mean_absolute_difference_in_changes_between_members_as_percent_of_their_mean_size": 44.0}}}, {"quantity": "the change of work function, in eV", "methods_and_checks": ["Plane-wave PAW DFT in VASP 6.6.1, at 0 K with no vibrations. rev-vdW-DF2 relaxed the structures, and r²SCAN+rVV10, optB88-vdW and BEEF-vdW are single points on those. These calculations missed our marks against measured monolayers, as their changes of work function are off by 69 to 87%, mostly too negative, and their energies are unchecked. A second, harder search of 55 random layers found a packing over 0.1 eV lower for 3 of them, by up to 0.3 eV (16%). It moved their changes of work function, which depend strongly on the packing, by about 0.14 eV (12%) on average, and by up to 1.6 eV."], "members": [{"member": "R = butyl", "note": "Protons moved as it relaxed. In each cell the molecules have given 2 to the face, where by the equation they give none. The values are of the relaxed structure. Protons have made water of 1 of the face's own O in each cell, which stays in the layer. One of the face's O has moved by 4.4 Å under the layer, and the values include that change of the face.", "rev-vdW-DF2": 2.06, "r²SCAN+rVV10": 2.23, "optB88-vdW": 2.07, "BEEF-vdW": 2.12}, {"member": "R = phenyl", "note": "Protons moved as it relaxed. In each cell the molecules have given 1 to the face, where by the equation they give none. The values are of the relaxed structure. Protons have made water of 1 of the face's own O in each cell, which stays in the layer. One of the face's O has moved by 2.3 Å under the layer, and the values include that change of the face.", "rev-vdW-DF2": 1.31, "r²SCAN+rVV10": 1.46, "optB88-vdW": 1.32, "BEEF-vdW": 1.38}, {"member": "R = octyl", "note": "Protons moved as it relaxed. In each cell the molecules have given 2 to the face, where by the equation they give none. The values are of the relaxed structure. Protons have made water of 1 of the face's own O in each cell, which stays in the layer. One of the face's O has moved by 4.7 Å under the layer, and the values include that change of the face.", "rev-vdW-DF2": 2.15, "r²SCAN+rVV10": 2.33, "optB88-vdW": 2.16, "BEEF-vdW": 2.22}, {"member": "R = 1H,1H,2H,2H-perfluorodecyl", "note": "Protons moved as it relaxed. In each cell the molecules have given 1 to the face, where by the equation they give none. The values are of the relaxed structure. Protons have made water of 1 of the face's own O in each cell, which stays in the layer. One of the face's O has moved by 2.0 Å under the layer, and the values include that change of the face.", "rev-vdW-DF2": 4.13, "r²SCAN+rVV10": 4.33, "optB88-vdW": 4.16, "BEEF-vdW": 4.22}, {"member": "R = dodecyl", "note": "Protons moved as it relaxed. In each cell the molecules have given 1 to the face, where by the equation they give none. The values are of the relaxed structure. Protons have made water of 1 of the face's own O in each cell, which stays in the layer. One of the face's O has moved by 2.5 Å under the layer, and the values include that change of the face.", "rev-vdW-DF2": 1.69, "r²SCAN+rVV10": 1.85, "optB88-vdW": 1.7, "BEEF-vdW": 1.75}, {"member": "R = octadecyl", "note": "Protons moved as it relaxed. In each cell the molecules have given 1 to the face, where by the equation they give none. The values are of the relaxed structure. Protons have made water of 1 of the face's own O in each cell, which stays in the layer. One of the face's O has moved by 2.1 Å under the layer, and the values include that change of the face.", "rev-vdW-DF2": 2.08, "r²SCAN+rVV10": 2.25, "optB88-vdW": 2.1, "BEEF-vdW": 2.14}], "agreement": {"margin": 0.3, "all methods": {"on_each_member's_sign": {"agree": 6, "disagree": 0}, "on_each_pair's_order": {"agree": 12, "disagree": 0, "too_close_to_tell": 3}}, "r²SCAN+rVV10 against rev-vdW-DF2": {"on_each_member's_sign": {"agree": 6, "disagree": 0}, "on_each_pair's_order": {"agree": 12, "disagree": 0, "too_close_to_tell": 3}, "mean_difference": 0.172, "mean_absolute_difference_as_percent_of_the_mean_size": 7.7, "mean_absolute_difference_in_changes_between_members_as_percent_of_their_mean_size": 2.0}, "optB88-vdW against rev-vdW-DF2": {"on_each_member's_sign": {"agree": 6, "disagree": 0}, "on_each_pair's_order": {"agree": 12, "disagree": 0, "too_close_to_tell": 3}, "mean_difference": 0.015, "mean_absolute_difference_as_percent_of_the_mean_size": 0.7, "mean_absolute_difference_in_changes_between_members_as_percent_of_their_mean_size": 0.8}, "BEEF-vdW against rev-vdW-DF2": {"on_each_member's_sign": {"agree": 6, "disagree": 0}, "on_each_pair's_order": {"agree": 12, "disagree": 0, "too_close_to_tell": 3}, "mean_difference": 0.0683, "mean_absolute_difference_as_percent_of_the_mean_size": 3.1, "mean_absolute_difference_in_changes_between_members_as_percent_of_their_mean_size": 1.2}}}]}